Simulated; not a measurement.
{"material": "amorphous Ge₂₉As₂₄Se₃₄.₈S₁₂.₂", "family": "chalcogenide glasses", "design": {"Ge": 29, "As": 24, "Sb": 0, "Si": 0, "Ga": 0, "chalcogens": {"Se": 74, "S": 26}}, "nominal_atomic_percent": {"Ge": 29, "As": 24, "Se": 34.78, "S": 12.22}, "method": "One small cell of this glass, which a learned potential quenched from the melt. r²SCAN-D3 in the DFT code relaxed the atoms without spin, in a cell whose volume the potential had set, and HSE06 was run on the result. A gap lies between a cell's highest filled and lowest empty levels at Γ. The gap without tail states leaves about four orbitals per hundred atoms out of each band. The formation energy is from the elements' crystals, with no correction. The quench is many orders of magnitude faster than any real melt's, and the glass has no hydrogen or pores, so a deposited film may be denser or lighter. This composition may crystallise or unmix when it is really melted. In tests r²SCAN-D3 lowered the potential's resting cells by 20 to 75 meV/atom, so the potential's structures are approximate.", "check_against_measurements": "None of these values has been checked against measurements.", "atoms_in_the_cell": {"As": 20, "Ge": 23, "S": 10, "Se": 28}, "shows_crystalline_order": false, "formation_energy_ev_per_atom": -0.09, "r2scan_gap_ev": 0.481, "r2scan_gap_without_tail_states_ev": 1.285, "hse06_gap_ev": 0.728, "hse06_gap_without_tail_states_ev": 1.7, "relaxation": {"converged": true, "steps": 11, "energy_change_ev": -1.44, "largest_force_left_ev_per_angstrom": 0.061}, "structure_from_the_learned_potential": {"cubic_cell_side_angstrom": 13.152, "positions_angstrom": {"As": [[1.67, 8.359, 0.31], [1.59, 3.409, 5.28], [10.339, 0.822, 9.734], [4.608, 5.806, 11.876], [2.315, 8.751, 9.805], [4.929, 8.17, 7.967], [1.535, 1.784, 3.363], [4.967, 8.291, 5.431], [11.45, 2.336, 6.111], [3.057, 0.385, 7.258], [7.931, 13.0, 6.942], [0.583, 9.35, 11.449], [9.972, 12.149, 8.106], [5.421, 3.085, 2.197], [8.92, 4.887, 4.689], [11.418, 9.979, 0.526], [1.595, 3.2, 1.362], [3.752, 2.451, 6.11], [2.069, 5.494, 2.177], [9.58, 8.247, 0.52]], "Ge": [[3.978, 1.699, 3.766], [11.595, 7.104, 6.35], [4.034, 1.022, 9.48], [4.33, 11.843, 5.887], [12.334, 3.637, 1.204], [11.681, 10.173, 4.192], [0.883, 0.95, 8.73], [9.391, 3.231, 12.239], [6.345, 3.904, 6.493], [6.19, 8.4, 0.16], [11.207, 4.704, 9.246], [4.701, 5.028, 9.475], [1.211, 6.733, 9.019], [11.685, 6.846, 2.967], [11.905, 2.336, 8.54], [11.851, 12.471, 11.052], [3.46, 7.991, 11.796], [1.766, 11.52, 12.156], [6.069, 1.5, 11.855], [6.474, 11.003, 6.718], [4.385, 5.468, 1.287], [11.049, 13.059, 6.091], [9.005, 3.338, 2.74]], "S": [[13.134, 12.914, 12.8], [4.598, 2.139, 0.295], [4.895, 9.665, 12.049], [12.056, 5.881, 0.979], [10.477, 10.834, 11.769], [6.414, 9.729, 8.57], [6.678, 5.138, 4.562], [10.252, 6.244, 7.863], [6.827, 9.514, 5.055], [11.994, 5.518, 4.748]], "Se": [[0.088, 8.611, 3.325], [3.089, 9.853, 5.534], [4.761, 12.624, 3.662], [6.374, 6.165, 8.165], [5.767, 2.783, 9.637], [12.936, 11.884, 5.299], [6.867, 6.637, 11.89], [11.727, 2.808, 12.195], [12.742, 6.025, 10.581], [11.132, 2.252, 2.729], [5.138, 12.664, 10.916], [2.624, 4.928, 8.343], [2.089, 1.797, 10.623], [8.315, 1.078, 12.452], [10.315, 9.058, 5.812], [8.552, 4.627, 0.818], [2.224, 10.498, 1.214], [7.878, 9.903, 0.74], [5.248, 7.523, 2.155], [7.326, 1.672, 2.92], [0.565, 7.861, 7.023], [9.01, 4.446, 10.255], [0.181, 11.831, 9.252], [9.056, 12.685, 4.82], [9.429, 7.574, 2.83], [2.879, 5.254, 4.409], [10.578, 11.305, 2.362], [9.073, 3.068, 6.307]]}}, "structure_relaxed_by_dft": {"cubic_cell_side_angstrom": 13.152, "positions_angstrom": {"As": [[1.489, 8.559, 0.19], [1.575, 3.222, 5.292], [10.061, 0.794, 9.698], [4.454, 5.989, 11.916], [2.169, 8.893, 9.717], [4.97, 7.989, 7.998], [1.592, 1.742, 3.273], [4.857, 8.159, 5.509], [11.463, 2.415, 6.272], [3.273, 0.315, 7.123], [8.099, 12.759, 6.933], [0.426, 9.578, 11.336], [10.187, 12.064, 8.147], [5.644, 2.779, 2.157], [8.796, 4.812, 4.796], [11.403, 10.066, 0.327], [1.628, 3.257, 1.371], [3.87, 2.402, 5.975], [2.011, 5.538, 2.265], [9.508, 8.359, 0.369]], "Ge": [[4.051, 1.515, 3.648], [11.591, 7.081, 6.342], [4.079, 1.01, 9.389], [4.677, 11.771, 5.947], [12.351, 3.603, 1.275], [11.816, 10.196, 4.102], [0.872, 1.269, 8.567], [9.32, 3.436, 12.379], [6.275, 3.663, 6.541], [6.059, 8.593, 0.226], [11.106, 4.709, 9.296], [4.651, 4.999, 9.603], [1.179, 6.767, 9.056], [11.667, 6.867, 2.955], [11.749, 2.342, 8.728], [11.805, 12.652, 10.971], [3.324, 8.223, 11.722], [1.811, 11.681, 12.023], [6.151, 1.394, 11.843], [6.774, 10.697, 6.656], [4.455, 5.575, 1.478], [11.184, 13.052, 6.131], [9.003, 3.246, 2.869]], "S": [[13.138, 13.096, 12.661], [4.683, 1.666, 0.306], [4.894, 9.77, 11.922], [11.987, 5.814, 1.016], [10.303, 11.141, 11.833], [6.417, 9.586, 8.57], [6.488, 4.818, 4.599], [10.213, 6.28, 7.879], [6.804, 9.135, 5.039], [11.81, 5.481, 4.704]], "Se": [[0.168, 8.553, 3.279], [3.19, 9.899, 5.83], [4.757, 12.408, 3.635], [6.4, 5.937, 8.203], [5.822, 2.769, 9.692], [13.083, 11.901, 5.227], [6.723, 6.712, 12.046], [11.609, 2.877, 12.271], [12.794, 5.858, 10.596], [11.192, 2.25, 2.848], [5.536, 12.66, 10.544], [2.725, 5.081, 8.186], [2.215, 1.796, 10.565], [8.359, 1.233, 12.564], [10.415, 9.086, 5.773], [8.481, 4.68, 1.035], [2.047, 10.616, 1.175], [7.826, 9.995, 0.852], [4.603, 7.948, 1.993], [7.43, 1.454, 3.079], [0.601, 7.702, 6.954], [8.941, 4.715, 10.441], [0.092, 12.11, 9.093], [9.235, 12.537, 4.811], [9.521, 7.83, 2.732], [2.778, 5.159, 4.511], [10.758, 11.364, 2.309], [9.056, 2.958, 6.433]]}}, "run_times": ["a learned potential's quench at 0.5 K/ps in LAMMPS, 4 melts to a run, 4 runs (400 atoms): 6,341 to 9,045 s each on 4 vCPUs (AMD EPYC).", "a learned potential's quench of 6 small cells in LAMMPS (83 atoms): 241 s on 4 vCPUs (AMD EPYC).", "r²SCAN-D3 relaxation, 6 runs (78 to 83 atoms): 117 to 665 s each on 16 vCPUs (AMD EPYC, Intel Xeon).", "r²SCAN-D3 single point, 6 runs (78 to 83 atoms): 10 to 26 s each on 16 vCPUs (AMD EPYC, Intel Xeon).", "HSE06 single point, 6 runs (78 to 83 atoms): 27 to 89 s each on 16 vCPUs (AMD EPYC, Intel Xeon)."]}